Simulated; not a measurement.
{"series": "Adsorption of H2 on Si(111)", "what_changes": "how the surface is ended", "about": "These values are gathered from the members' own records, and the series may have further members that aren't given here. A pair of members is compared in the methods that have both. The methods disagree on it if two put it in opposite orders, each by more than any stated margin, and it's otherwise too close to tell if one is within that margin. Signs are counted likewise. A percentage is null where the mean size is within the margin. Agreement between methods doesn't show that they're right.", "quantities": [{"quantity": "adsorption energy, in eV", "methods_and_checks": ["Plane-wave PAW DFT, with one adsorbate in a periodic slab's cell. A learned potential proposed the poses, r²SCAN+rVV10 relaxed the best, and the other functionals took its lowest structure, which they relaxed again on metals and left as it was elsewhere, so another form may be lower in them. Each value is for the lowest structure found in which the adsorbate stays whole, counted from the clean slab and the free adsorbate, and is negative for binding. A member that reacted in every start, or in effect in its lowest structure, is missing. Reactions weren't searched for and no barrier was calculated, so a member with no remark on a lower product may be only metastable too. Members can also differ in their cell, as each one's coverage shows, and unlike surfaces in their slab's thickness and in how fully they're ended."], "members": [{"member": "Si(111), with one CH₃ on each top Si atom", "note": "0.9 per nm²; no bond to the surface; its class is unchecked against measurements", "r²SCAN+rVV10": -0.03, "rev-vdW-DF2": -0.04, "RPBE-D3": -0.05, "HSE06-D3": -0.05, "ωB97M-V": -0.04}, {"member": "Si(111), with one Cl on each top Si atom", "note": "0.9 per nm²; no bond to the surface; its class is unchecked against measurements", "r²SCAN+rVV10": -0.03, "rev-vdW-DF2": -0.04, "RPBE-D3": -0.05, "HSE06-D3": -0.05, "ωB97M-V": -0.05}, {"member": "Si(111), with one H on each top Si atom", "note": "0.9 per nm²; no bond to the surface; its class is unchecked against measurements", "r²SCAN+rVV10": -0.02, "rev-vdW-DF2": -0.04, "RPBE-D3": -0.05, "HSE06-D3": -0.04, "ωB97M-V": -0.03}], "agreement": {"margin": 0.05, "all methods": {"on_each_member's_sign": {"agree": 0, "disagree": 0, "too_close_to_tell": 3}, "on_each_pair's_order": {"agree": 0, "disagree": 0, "too_close_to_tell": 3}}, "rev-vdW-DF2 against r²SCAN+rVV10": {"on_each_member's_sign": {"agree": 0, "disagree": 0, "too_close_to_tell": 3}, "on_each_pair's_order": {"agree": 0, "disagree": 0, "too_close_to_tell": 3}, "mean_difference": -0.0133, "mean_absolute_difference_as_percent_of_the_mean_size": null, "mean_absolute_difference_in_changes_between_members_as_percent_of_their_mean_size": null}, "RPBE-D3 against r²SCAN+rVV10": {"on_each_member's_sign": {"agree": 0, "disagree": 0, "too_close_to_tell": 3}, "on_each_pair's_order": {"agree": 0, "disagree": 0, "too_close_to_tell": 3}, "mean_difference": -0.0233, "mean_absolute_difference_as_percent_of_the_mean_size": null, "mean_absolute_difference_in_changes_between_members_as_percent_of_their_mean_size": null}, "HSE06-D3 against r²SCAN+rVV10": {"on_each_member's_sign": {"agree": 0, "disagree": 0, "too_close_to_tell": 3}, "on_each_pair's_order": {"agree": 0, "disagree": 0, "too_close_to_tell": 3}, "mean_difference": -0.02, "mean_absolute_difference_as_percent_of_the_mean_size": null, "mean_absolute_difference_in_changes_between_members_as_percent_of_their_mean_size": null}, "ωB97M-V against r²SCAN+rVV10": {"on_each_member's_sign": {"agree": 0, "disagree": 0, "too_close_to_tell": 3}, "on_each_pair's_order": {"agree": 0, "disagree": 0, "too_close_to_tell": 3}, "mean_difference": -0.0133, "mean_absolute_difference_as_percent_of_the_mean_size": null, "mean_absolute_difference_in_changes_between_members_as_percent_of_their_mean_size": null}}}]}